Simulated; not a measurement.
{"formula": "Ta7P4", "space_group": "C2/m", "property": "orbital make-up of the electronic states", "method": {"name": "r²SCAN, with Löwdin's projections of the states", "program": "our DFT code", "known_error": "In our tests on 61 crystals, our DFT code and VASP agreed within 0.05 eV on a centre and 1 point on a share nine times in ten, but another choice of orbitals often changes a share by 10 to 60% of itself, and typically moves a centre by 0.1 eV, or by 0.3 for an early metal's d and 0.7 for a metal's p."}, "notes": ["Our DFT code projects the states on free atoms' orbitals, made orthogonal by Löwdin's method, and our own script averages over energy, so counts and shares are approximate.", "A shell's centre is the mean energy of the middle 80% of its filled states, over all its element's atoms, and its marks are the means around their 10% and 90% points. Its count includes its share of the bonds, so a formally empty shell has one too.", "Energies are from the Fermi level, and states are counted down to −17 eV. A shell may have gaps between its marks, so its centre is a mean and needn't be a level. Weight in a distant band can pull a mark far out, and the centre too.", "Densities of states are of both spins, and are converged to about 5%, except beside narrow peaks and in dips. Those at the Fermi level are averaged over about 0.1 eV, so beside a steep edge they take in its tail.", "The rest of the states lies in shells that aren't named, such as most elements' outer s, or in no orbital, as between the atoms. Most metals' empty p shells aren't projected on, so their neighbours' counts and shares take in part of that weight.", "These states are calculated without spin–orbit coupling, which would split Ta 5d."], "structure": {"cell": {"a": 14.954, "b": 3.416, "c": 13.83, "beta": 104.74}, "sites": [["Ta", "2a", 0, 0, 0], ["Ta", "2d", 0, 0.5, 0.5], ["Ta", "4i", 0.0042, 0, 0.6672], ["Ta", "4i", 0.1751, 0, 0.5387], ["Ta", "4i", 0.1953, 0, 0.3131], ["Ta", "4i", 0.2109, 0, 0.8037], ["Ta", "4i", 0.3365, 0, 0.0265], ["Ta", "4i", 0.4316, 0, 0.8263], ["P", "4i", 0.0647, 0, 0.8504], ["P", "4i", 0.1724, 0, 0.1132], ["P", "4i", 0.3688, 0, 0.3341], ["P", "4i", 0.3748, 0, 0.6019]], "relaxed_in": "r²SCAN", "starting_structure": "a guess, made by putting other elements into another crystal's structure, and relaxing or resizing it with learned potentials"}, "values": {"filled_shells": {"Ta 5d": {"electrons_per_atom": 4.2, "centre_eV": -3.33, "lower_mark_eV": -7.9, "upper_mark_eV": -0.9}, "P 3p": {"electrons_per_atom": 3.6, "centre_eV": -5.57, "lower_mark_eV": -7.6, "upper_mark_eV": -3.1}}, "states_at_the_fermi_level_per_eV_per_atom": 0.48, "mean_states_per_eV_per_atom_in_ranges_from_the_fermi_level": {"−1.5 to 0 eV": 0.38, "−0.3 to 0 eV": 0.45, "0 to 0.3 eV": 0.45, "0 to 1.5 eV": 0.57}, "shares_at_the_fermi_level_percent": {"Ta 5d": 84, "P 3p": 7, "the rest": 9}, "states_at_the_fermi_level_per_eV_per_atom_of_its_element": {"Ta 5d": 0.63, "P 3p": 0.088}}, "ground_state": {"method": "r²SCAN", "program": "our DFT code", "energy_above_hull_meV_per_atom": 33, "magnetic_order": "none"}, "notes_on_the_results": {"notes": ["Within 1.5 eV of the Fermi level the density of states, per eV and atom and averaged over about 0.1 eV, is highest (0.68) at the upper end of that range. Within 1.5 eV of the Fermi level it is lowest (0.26) at −0.75 eV."]}, "run_times": {"this_property": ["Our DFT code, r²SCAN single point with density of states (22 atoms, 363 k-points, 2,000-point k-mesh for the density of states): 5.2 min on 16 vCPUs (Intel Xeon)."]}}